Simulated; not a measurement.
{"series": "Adsorption of AlHMe2 on bare oxides", "what_changes": "the oxide", "about": "These values are gathered from the members' own records, and the series may have further members that aren't given here. A pair of members is compared in the methods that have both. The methods disagree on it if two put it in opposite orders, each by more than any stated margin, and it's otherwise too close to tell if one is within that margin. Signs are counted likewise. A percentage is null where the mean size is within the margin. Agreement between methods doesn't show that they're right.", "quantities": [{"quantity": "adsorption energy, in eV", "methods_and_checks": ["Plane-wave PAW DFT, with one adsorbate in a periodic slab's cell. A learned potential proposed the poses, r²SCAN+rVV10 relaxed the best, and the other functionals took its lowest structure, which they relaxed again on metals and left as it was elsewhere, so another form may be lower in them. Each value is for the lowest structure found in which the adsorbate stays whole, counted from the clean slab and the free adsorbate, and is negative for binding. A member that reacted in every start, or in effect in its lowest structure, is missing. Reactions weren't searched for and no barrier was calculated, so a member with no remark on a lower product may be only metastable too. Members can also differ in their cell, as each one's coverage shows, and unlike surfaces in their slab's thickness and in how fully they're ended."], "members": [{"member": "bare anatase TiO₂(101)", "note": "0.9 per nm²; Al bonded to the surface's O at 1.83 Å; counted from the monomer, though its vapour can be largely dimers; its class is unchecked against measurements", "r²SCAN+rVV10": -2.0, "rev-vdW-DF2": -1.74, "RPBE-D3": -1.69, "HSE06-D3": -2.18, "ωB97M-V": -1.96}, {"member": "bare monoclinic ZrO₂(-111)", "note": "0.8 per nm²; Al bonded to the surface's O at 1.79 Å; counted from the monomer, though its vapour can be largely dimers; its class is unchecked against measurements", "r²SCAN+rVV10": -2.68, "rev-vdW-DF2": -2.33, "RPBE-D3": -2.21, "HSE06-D3": -2.83, "ωB97M-V": -2.71}, {"member": "bare monoclinic HfO₂(-111)", "note": "0.8 per nm²; Al bonded to the surface's O at 1.79 Å; counted from the monomer, though its vapour can be largely dimers; its class is unchecked against measurements", "r²SCAN+rVV10": -2.8, "rev-vdW-DF2": -2.41, "RPBE-D3": -2.27, "HSE06-D3": -2.91, "ωB97M-V": -2.82}], "agreement": {"margin": 0.05, "all methods": {"on_each_member's_sign": {"agree": 3, "disagree": 0}, "on_each_pair's_order": {"agree": 3, "disagree": 0}}, "rev-vdW-DF2 against r²SCAN+rVV10": {"on_each_member's_sign": {"agree": 3, "disagree": 0}, "on_each_pair's_order": {"agree": 3, "disagree": 0}, "mean_difference": 0.333, "mean_absolute_difference_as_percent_of_the_mean_size": 13.4, "mean_absolute_difference_in_changes_between_members_as_percent_of_their_mean_size": 16.2}, "RPBE-D3 against r²SCAN+rVV10": {"on_each_member's_sign": {"agree": 3, "disagree": 0}, "on_each_pair's_order": {"agree": 3, "disagree": 0}, "mean_difference": 0.437, "mean_absolute_difference_as_percent_of_the_mean_size": 17.5, "mean_absolute_difference_in_changes_between_members_as_percent_of_their_mean_size": 27.5}, "HSE06-D3 against r²SCAN+rVV10": {"on_each_member's_sign": {"agree": 3, "disagree": 0}, "on_each_pair's_order": {"agree": 3, "disagree": 0}, "mean_difference": -0.147, "mean_absolute_difference_as_percent_of_the_mean_size": 5.9, "mean_absolute_difference_in_changes_between_members_as_percent_of_their_mean_size": 8.7}, "ωB97M-V against r²SCAN+rVV10": {"on_each_member's_sign": {"agree": 3, "disagree": 0}, "on_each_pair's_order": {"agree": 3, "disagree": 0}, "mean_difference": -0.00333, "mean_absolute_difference_as_percent_of_the_mean_size": 1.2, "mean_absolute_difference_in_changes_between_members_as_percent_of_their_mean_size": 8.7}}}]}